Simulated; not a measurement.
{"material": "I4₁/amd YSi₂(001) on F-43m CdS(110)", "family": "metals on semiconductors and insulators", "design": {"substrate": "CdS F-43m", "film": "YSi2", "fit": 1}, "method": "One abrupt interface between two stoichiometric slabs in vacuum, at 0 K, with the film strained to the substrate. Indices are on the axes of each space group's standard setting. Each crystal was relaxed beforehand in r²SCAN+rVV10 in VASP. The learned potential PET-MAD ranked its faces and endings, and with D3 chose the arrangement, and but for magnetic metals and some other magnets set the film's thinning and inner displacements and each slab's far face, which DFT holds as they are. r²SCAN+rVV10 in our DFT code (PAW, 480 eV, dipole correction) relaxed up to 6 Å on each side of the interface, and the same atoms of each slab alone, for up to three pairs of endings. The values are those of the pair with the highest work of separation less the cost of its two cuts, which is the potential's less what the bare slabs gain in DFT. Band edges are those of the unstrained bulk crystals in HSE06, plus any spin–orbit shift from r²SCAN in VASP, lined up by the atoms' potentials in each slab's middle, and followed to the interface along any field there.", "check_against_measurements": {"summary": "The barriers were compared with published measurements on 249 pairs, whatever face was measured and with a pair's two barriers related by its measured gap, and were 0.45 eV off for electrons and 0.53 for holes (root mean square), with the largest misses on wide gaps. Their differences between two substrates under one metal beat predicting none, though for electrons only narrowly without the gaps of over 5 eV, but those between two metals on one substrate didn't: they were 0.44 eV off against 0.38, though 70% of those measured at 0.2 eV or more had the right sign. The works were compared with those of 62 pairs, mostly from liquid drops on ceramics or glass and then raised by 28% (the median by which the solid metals' calculated surface energies exceed their liquids' measured surface tensions), and were 0.76 J/m² too high on average, most of all on nitrides, SiC and diamond, and their differences were worse than predicting none (1.04 against 0.54 J/m²). The dipole is unchecked. Where two metals' barriers were calculated to differ by 0.65 eV or more, the measured difference was typically a third of that, so a ranking of metals is the calculation's, and may not hold in real contacts. The 25 electron barriers that were calculated at 0.6 eV or less, with 1.5 eV or more for holes, were 0.5 eV too low on average. About a fifth of the library was added after this comparison: most of its magnets, ordered alloys and semimetals, every crystal of over 24 atoms, and those with Pr, Nd or a noble gas. Eleven electron barriers with those metals, seven of them Cr's, were then 0.77 eV off, or 0.43 without Cr on BN, which was 2.2 eV too low. Three more were stopped unfinished.", "properties": {"electron barrier": {"bar": "missed, with an error in a change of substrate of 0.63 eV, against a bar of 0.40 and 1.31 for predicting no change", "least_change_taken_as_resolved": "0.65 eV"}, "hole barrier": {"bar": "missed, with an error in a change of substrate of 0.80 eV, against a bar of 0.40 and 1.71 for predicting no change", "least_change_taken_as_resolved": "0.8 eV"}}, "failed": {"a barrier's change between two metals on one substrate": "an error of 0.44 eV, against a bar of 0.40 and 0.38 for predicting no change", "work of separation": "an error in a change of 1.04 J/m², against a bar of 0.45 and 0.54 for predicting no change"}}, "known_limit": "Against measurements of liquid metals on crystals with a gap, this method's works of separation did worse than predicting no change. They are those of ideal, clean faces, and can be many times the measured ones, above all on diamond, SiC and nitrides. Our DFT code often warns that a k-mesh, which is shifted off Γ, lacks the crystal's symmetry. For 107 bulk crystals with that warning, the HSE06 gaps were within 0.1 eV of VASP's. Its effect on the slabs is untested.", "warnings": ["Nothing tests how far the two crystals would react in time, or whether this interface could be grown. Other faces, endings or oxygen contents can give very different values."], "caution": "Some of these results are doubtful; see the notes after them.", "substrate": {"formula": "CdS", "space_group": "F-43m", "lattice_lengths_A": [5.862, 5.862, 5.862], "face": "(110)", "cells_in_the_ending": 1, "outer_planes_before_relaxing": "CdS, CdS at 2.1 Å", "on_the_relaxed_bare_face": "each element's outermost atom lies at a depth of 0.0 Å for S and 0.7 Å for Cd", "hse06_gap_eV": 2.11, "r2scan_rvv10_gap_without_spin_orbit_coupling_eV": 1.5, "spin_orbit_coupling_included": true, "bare_ionisation_energy_eV": 6.69, "bare_electron_affinity_eV": 4.58}, "film": {"formula": "YSi2", "space_group": "I4_1/amd", "lattice_lengths_A": [3.953, 3.953, 14.593], "face": "(001)", "cells_in_the_ending": 1, "outer_planes_before_relaxing": "Si, Y at 1.2 Å, Si at 2.4 Å", "on_the_relaxed_bare_face": "each element's outermost atom lies at a depth of 0.0 Å for Si and 1.1 Å for Y", "note": "The lattice lengths are the unstrained crystal's, and the bare levels the strained film's.", "bare_work_function_eV": 4.52}, "fit": "3 cells of YSi₂(001) on 2 of CdS(110), with [010] along [1-10], in 48.6 Å² and 80 atoms; the film is strained by +4.9% and −1.1% in the plane and −2.7% along its normal", "values": {"electron_barrier_eV": 0.12, "hole_barrier_eV": 1.99, "work_of_separation_J_per_m2": 0.74, "shortest_distance_across_A": 2.54, "interface_dipole_eV": -0.19}, "standard_errors": {"electron_barrier_eV": 0.2, "hole_barrier_eV": 0.2, "interface_dipole_eV": 0.2}, "definitions": {"electron_barrier_eV": "The substrate's conduction edge less the Fermi level.", "hole_barrier_eV": "The Fermi level less the substrate's valence edge.", "work_of_separation_J_per_m2": "The energy to part the interface into two relaxed slabs, with the film still strained.", "shortest_distance_across_A": "The shortest distance between an atom of the substrate and one of the film.", "interface_dipole_eV": "How far joining raises the film's levels against the substrate's, from where a common vacuum level puts them.", "standard_errors": "Rough allowances for tied endings, a field in a slab, charge in r²SCAN's bands or a semimetal's gap on the k-mesh. They aren't statistical, and leave out the method's own error."}, "search": ["the learned potential PET-MAD, with D3's dispersion, relaxed 32 placings, and has a work of separation of 0.75 J/m² for this one", "CdS ends, before relaxing and in one cell of its face, in CdS, CdS at 2.1 Å", "YSi₂ ends, before relaxing and in one cell of its face, in Si, Y at 1.2 Å, Si at 2.4 Å"], "other_endings": [], "bonding": "shortest distance across 2.54 Å (Si–Cd, the film's atom first); contacts within 1.17 times their covalent radii and 0.7 Å of both atoms' shortest: Si–Cd 4.1 per nm² at 2.54–2.65 Å, Y–S 4.1 per nm² at 2.73–2.81 Å", "structure": {"cell_A": [[4.145, 0.0, 0.0], [0.0, 11.724, 0.0], [0.0, 0.0, 50.4]], "symbols": "Cd S Cd S Cd S Cd S Cd S Cd S Cd S Cd S Cd S Cd S Cd S Cd S Cd S Cd S Cd S Cd S Cd S Cd S Cd S Cd S Cd S Cd S Si Y Si Si Y Si Si Y Si Si Y Si Si Y Si Si Y Si Si Y Si Si Y Si Si Y Si Si Y Si Si Y Si Si Y Si", "substrate_atoms": 44, "positions_from_the_learned_potential_A": [[0.01, 0.44, 7.88], [2.08, 1.59, 7.24], [2.08, 2.96, 9.33], [0.01, 4.42, 9.5], [0.0, 0.05, 11.57], [2.08, 1.51, 11.47], [2.07, 2.93, 13.58], [0.0, 4.4, 13.58], [0.0, 0.0, 15.65], [2.07, 1.47, 15.65], [2.07, 2.93, 17.72], [0.0, 4.4, 17.72], [0.0, 0.0, 19.79], [2.07, 1.47, 19.79], [2.07, 2.93, 21.87], [0.0, 4.4, 21.87], [4.14, 11.64, 23.95], [2.07, 1.38, 23.89], [2.07, 3.06, 25.73], [4.14, 4.45, 25.87], [0.01, 0.26, 27.87], [2.08, 1.77, 27.91], [0.01, 6.3, 7.88], [2.08, 7.45, 7.24], [2.08, 8.83, 9.33], [0.01, 10.28, 9.5], [0.0, 5.91, 11.57], [2.08, 7.37, 11.47], [2.07, 8.79, 13.58], [0.0, 10.26, 13.58], [0.0, 5.86, 15.65], [2.07, 7.33, 15.65], [2.07, 8.79, 17.72], [0.0, 10.26, 17.72], [0.0, 5.86, 19.79], [2.07, 7.33, 19.79], [2.07, 8.79, 21.87], [0.0, 10.26, 21.87], [4.14, 5.99, 23.84], [2.07, 7.42, 24.01], [2.07, 8.74, 26.19], [4.14, 10.23, 26.1], [4.14, 5.58, 28.08], [2.06, 7.05, 28.13], [2.07, 8.4, 43.16], [4.14, 6.45, 42.04], [2.07, 8.4, 40.89], [2.06, 6.45, 39.62], [4.13, 8.41, 38.49], [2.07, 6.45, 37.33], [4.14, 6.45, 36.21], [2.06, 8.38, 35.08], [0.01, 6.36, 33.9], [4.13, 8.35, 32.78], [2.06, 6.44, 30.78], [4.13, 4.14, 30.35], [2.07, 4.49, 43.16], [4.14, 2.54, 42.04], [2.07, 4.5, 40.89], [2.06, 2.54, 39.62], [4.13, 4.5, 38.49], [2.07, 2.55, 37.33], [4.14, 2.54, 36.21], [2.07, 4.47, 35.03], [4.14, 2.48, 33.88], [4.13, 4.45, 32.62], [2.06, 1.96, 30.55], [4.13, 11.07, 30.25], [2.07, 0.59, 43.16], [4.14, 10.36, 42.04], [2.07, 0.59, 40.89], [2.06, 10.36, 39.62], [4.13, 0.59, 38.49], [2.07, 10.36, 37.33], [4.14, 10.36, 36.21], [2.06, 0.62, 35.01], [4.13, 10.43, 33.93], [4.13, 0.58, 32.34], [2.06, 10.18, 31.94], [4.13, 8.63, 30.46]], "relaxed_positions_A": [[0.01, 0.44, 7.88], [2.08, 1.59, 7.24], [2.08, 2.96, 9.33], [0.01, 4.42, 9.5], [0.0, 0.05, 11.57], [2.08, 1.51, 11.47], [2.07, 2.93, 13.58], [0.0, 4.4, 13.58], [0.0, 0.0, 15.65], [2.07, 1.47, 15.65], [2.07, 2.93, 17.72], [0.0, 4.4, 17.72], [0.0, 0.0, 19.79], [2.07, 1.47, 19.79], [2.07, 2.93, 21.87], [0.0, 4.4, 21.87], [4.14, 11.66, 23.97], [2.07, 1.4, 23.9], [2.07, 3.02, 25.82], [4.14, 4.42, 25.86], [-0.0, 0.3, 27.89], [2.07, 1.79, 28.01], [0.01, 6.3, 7.88], [2.08, 7.45, 7.24], [2.08, 8.83, 9.33], [0.01, 10.28, 9.5], [0.0, 5.91, 11.57], [2.08, 7.37, 11.47], [2.07, 8.79, 13.58], [0.0, 10.26, 13.58], [0.0, 5.86, 15.65], [2.07, 7.33, 15.65], [2.07, 8.79, 17.72], [0.0, 10.26, 17.72], [0.0, 5.86, 19.79], [2.07, 7.33, 19.79], [2.07, 8.79, 21.87], [0.0, 10.26, 21.87], [4.14, 5.98, 23.87], [2.07, 7.42, 24.0], [2.07, 8.76, 26.21], [4.14, 10.25, 26.08], [4.14, 5.62, 28.06], [2.06, 7.06, 28.11], [2.07, 8.38, 43.1], [4.14, 6.43, 41.98], [2.07, 8.38, 40.83], [2.06, 6.43, 39.56], [4.13, 8.38, 38.43], [2.07, 6.43, 37.27], [4.14, 6.43, 36.15], [2.07, 8.37, 35.08], [0.0, 6.31, 33.85], [4.13, 8.3, 32.76], [2.06, 6.42, 30.84], [4.14, 4.17, 30.28], [2.07, 4.47, 43.1], [4.14, 2.52, 41.98], [2.07, 4.47, 40.83], [2.06, 2.52, 39.56], [4.13, 4.47, 38.43], [2.07, 2.52, 37.27], [4.14, 2.52, 36.15], [2.07, 4.44, 35.01], [4.14, 2.41, 33.81], [4.13, 4.39, 32.56], [2.06, 2.13, 30.72], [4.14, 10.9, 30.17], [2.07, 0.56, 43.1], [4.14, 10.34, 41.98], [2.07, 0.57, 40.83], [2.06, 10.34, 39.56], [4.13, 0.57, 38.43], [2.07, 10.34, 37.27], [4.14, 10.34, 36.15], [2.07, 0.61, 34.98], [4.14, 10.42, 33.89], [4.14, 0.53, 32.19], [2.06, 10.13, 31.9], [4.14, 8.53, 30.44]], "largest_force_eV_per_A": 0.053}, "notes_on_the_results": {"warnings": ["The Fermi level has reached r²SCAN's own conduction band, whose carriers hold it back, so the barriers are less sure. The edges are read just behind the relaxed atoms.", "The joined cell has rearranged, moving an atom of Si in YSi₂ by 1.4 Å, and another search could end elsewhere."]}, "run_times": ["structure search with the learned potential PET-MAD and D3 (80 atoms): 141 s on 16 vCPUs (AMD EPYC).", "r²SCAN+rVV10 potentials and edges of a bulk crystal in our DFT code (2 atoms): 13 s on 16 vCPUs (Intel Xeon).", "HSE06 band edges of a bulk crystal in our DFT code (2 atoms): 7 s on 16 vCPUs (Intel Xeon).", "r²SCAN+rVV10 relaxation of a slab in our DFT code, 3 runs (36 to 80 atoms): 25 to 168 s each on 16 vCPUs (AMD EPYC).", "r²SCAN+rVV10 single point of a slab in our DFT code, 3 runs (36 to 80 atoms): 46 to 237 s each on 16 vCPUs (AMD EPYC, Intel Xeon)."]}